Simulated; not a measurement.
{"material": "P-4m2 InGaAs₂(112) [zincblende (110)] on P-3m1 TiS₂(0001)", "family": "junctions of semiconductors and insulators", "design": {"substrate": "TiS2", "film": "InGaAs2", "fit": 1}, "method": "One abrupt interface between two stoichiometric slabs in vacuum, at 0 K, with the film strained to the substrate. Indices are on the axes of each space group's standard setting. Each crystal was relaxed beforehand in r²SCAN+rVV10 in VASP. The learned potential PET-MAD ranked its faces and endings, and with D3 chose the arrangement, and but for magnetic metals and some other magnets set the film's thinning and inner displacements and each slab's far face, which DFT holds as they are. r²SCAN+rVV10 in our DFT code (PAW, 480 eV, dipole correction) relaxed up to 6 Å on each side of the interface, and the same atoms of each slab alone, for up to three pairs of endings. The values are those of the pair with the highest work of separation less the cost of its two cuts, which is the potential's less what the bare slabs gain in DFT. Band edges are those of the unstrained bulk crystals in HSE06, plus any spin–orbit shift from r²SCAN in VASP, lined up by the atoms' potentials in each slab's middle, and followed to the interface along any field there.", "check_against_measurements": {"summary": "The valence offsets were compared with published measurements on 103 pairs, whatever face was measured, and the conduction offsets on 40, many of them derived from measured gaps. They were 0.91 and 0.93 eV off (root mean square). Half of the valence offsets were within 0.38 eV, but 19 missed by over 1 eV, and the worst by 3.9 eV. Sorted afterwards, those with a face that is said to be made neutral by a partly filled plane, or with a warning of a field, did no better than predicting no change, and those with a gap of over 6 eV were about 1.2 eV off. The work and the dipole are unchecked. About a fifth of the library was added after this comparison: most of its magnets, ordered alloys and semimetals, every crystal of over 24 atoms, and those with Pr, Nd or a noble gas.", "properties": {"valence offset": {"bar": "missed, with a mean error in a change of 0.92 eV, against a bar of 0.35 and 1.76 for predicting no change", "least_change_taken_as_resolved": "0.95 eV"}, "conduction offset": {"bar": "missed, with a mean error in a change of 0.70 eV, against a bar of 0.35 and 1.42 for predicting no change", "least_change_taken_as_resolved": "0.95 eV"}}}, "warnings": ["InGaAs₂ is a small ordered cell, which stands for a crystal whose mixed atoms are usually disordered. Its gap and band edges may differ from a random one's by a few tenths of an eV.", "Nothing tests how far the two crystals would react in time, or whether this interface could be grown. Other faces, endings or oxygen contents can give very different values."], "caution": "Some of these results are doubtful; see the notes after them.", "substrate": {"formula": "TiS2", "space_group": "P-3m1", "lattice_lengths_A": [3.412, 3.412, 5.724], "face": "(0001)", "cells_in_the_ending": 1, "outer_planes_before_relaxing": "S, Ti at 1.4 Å, S at 2.8 Å", "on_the_relaxed_bare_face": "each element's outermost atom lies at a depth of 0.0 Å for S and 1.4 Å for Ti", "hse06_gap_eV": 0.61, "r2scan_rvv10_gap_without_spin_orbit_coupling_eV": 0.12, "spin_orbit_coupling_included": false, "bare_ionisation_energy_eV": 6.28, "bare_electron_affinity_eV": 5.67}, "film": {"formula": "InGaAs2", "space_group": "P-4m2", "lattice_lengths_A": [4.129, 4.129, 5.929], "face": "(112)", "cells_in_the_ending": 1, "outer_planes_before_relaxing": "InGaAs₂, InGaAs₂ at 2.2 Å", "on_the_relaxed_bare_face": "each element's outermost atom lies at a depth of 0.0 Å for As, 0.7 Å for In and 0.8 Å for Ga", "note": "The lattice lengths are the unstrained crystal's, and the bare levels the strained film's.", "hse06_gap_eV": 0.56, "r2scan_rvv10_gap_without_spin_orbit_coupling_eV": 0.33, "spin_orbit_coupling_included": true, "bare_ionisation_energy_eV": 5.08, "bare_electron_affinity_eV": 4.52}, "fit": "2 cells of InGaAs₂(112) on 10 of TiS₂(0001), with [1-10] along [1-100], in 100.8 Å² and 208 atoms; the film is strained by +2.5% and +1.2% in the plane and −0.9% along its normal", "values": {"valence_offset_eV": -0.21, "conduction_offset_eV": -0.26, "work_of_separation_J_per_m2": 0.33, "shortest_distance_across_A": 2.3, "interface_dipole_eV": -1.41, "alignment": "staggered (type II), with the lower conduction edge in InGaAs₂ and the higher valence edge in TiS₂"}, "standard_errors": {"valence_offset_eV": 0.2, "conduction_offset_eV": 0.2, "interface_dipole_eV": 0.2}, "definitions": {"valence_offset_eV": "The film's valence edge less the substrate's.", "conduction_offset_eV": "The film's conduction edge less the substrate's.", "work_of_separation_J_per_m2": "The energy to part the interface into two relaxed slabs, with the film still strained.", "shortest_distance_across_A": "The shortest distance between an atom of the substrate and one of the film.", "interface_dipole_eV": "How far joining raises the film's levels against the substrate's, from where a common vacuum level puts them.", "standard_errors": "Rough allowances for tied endings, a field in a slab, charge in r²SCAN's bands or a semimetal's gap on the k-mesh. They aren't statistical, and leave out the method's own error."}, "search": ["the learned potential PET-MAD, with D3's dispersion, relaxed 32 placings, and has a work of separation of 0.44 J/m² for this one", "TiS₂ ends, before relaxing and in one cell of its face, in S, Ti at 1.4 Å, S at 2.8 Å", "InGaAs₂ ends, before relaxing and in one cell of its face, in InGaAs₂, InGaAs₂ at 2.2 Å", "InGaAs₂'s indices are on its ordered cell's axes, and its (112) is the (110) face of its parent zincblende"], "other_endings": [], "bonding": "shortest distance across 2.30 Å (As–S, the film's atom first); contacts within 1.17 times their covalent radii and 0.7 Å of both atoms' shortest: As–S 2.0 per nm² at 2.30–2.57 Å, Ga–S 1.0 per nm² at 2.39 Å, In–S 2.0 per nm² at 2.66–2.67 Å", "structure": {"cell_A": [[0.0, 5.91, 0.0], [-17.061, 0.0, 0.0], [0.0, 0.0, 57.6]], "symbols": "S Ti S S Ti S S Ti S S Ti S S Ti S S Ti S S Ti S S Ti S S Ti S S Ti S S Ti S S Ti S S Ti S S Ti S S Ti S S Ti S S Ti S S Ti S S Ti S S Ti S S Ti S S Ti S S Ti S S Ti S S Ti S S Ti S S Ti S S Ti S S Ti S S Ti S S Ti S S Ti S S Ti S S Ti S S Ti S S Ti S S Ti S S Ti S S Ti S S Ti S As In Ga As As In Ga As As In Ga As As In Ga As As In Ga As As In Ga As As In Ga As As In Ga As As In Ga As As In Ga As As In Ga As As In Ga As As In Ga As As In Ga As As In Ga As As In Ga As As In Ga As As In Ga As As In Ga As As In Ga As As In Ga As As In Ga As", "substrate_atoms": 120, "positions_from_the_learned_potential_A": [[-11.94, 0.98, 7.12], [-13.65, 5.9, 8.53], [-13.65, 1.97, 9.94], [-11.94, 0.98, 12.85], [-13.65, 0.0, 14.25], [-13.65, 1.97, 15.66], [-11.94, 0.98, 18.57], [-13.65, 0.0, 19.98], [-13.65, 1.97, 21.38], [-12.06, 0.94, 24.42], [-13.58, 5.86, 25.98], [-13.55, 1.98, 27.39], [-13.65, 3.93, 7.12], [-15.36, 2.94, 8.53], [-15.36, 4.92, 9.94], [-13.65, 3.94, 12.85], [-15.35, 2.96, 14.25], [-15.35, 4.93, 15.66], [-13.65, 3.94, 18.57], [-15.35, 2.96, 19.98], [-15.35, 4.93, 21.38], [-13.7, 3.95, 24.55], [-15.32, 2.99, 25.97], [-15.33, 4.91, 27.5], [-8.53, 0.98, 7.12], [-10.24, 5.9, 8.53], [-10.24, 1.97, 9.94], [-8.53, 0.98, 12.85], [-10.24, 0.0, 14.25], [-10.24, 1.97, 15.66], [-8.53, 0.98, 18.57], [-10.24, 0.0, 19.98], [-10.24, 1.97, 21.38], [-8.56, 0.97, 24.16], [-10.15, 0.02, 25.62], [-10.14, 1.94, 27.03], [-10.24, 3.93, 7.12], [-11.95, 2.94, 8.53], [-11.94, 4.92, 9.94], [-10.24, 3.94, 12.85], [-11.94, 2.96, 14.25], [-11.94, 4.93, 15.66], [-10.24, 3.94, 18.57], [-11.94, 2.96, 19.98], [-11.94, 4.93, 21.38], [-10.32, 3.94, 24.24], [-11.82, 2.93, 25.73], [-11.76, 4.9, 27.27], [-5.12, 0.98, 7.12], [-6.83, 5.9, 8.53], [-6.83, 1.97, 9.94], [-5.12, 0.98, 12.85], [-6.82, 0.0, 14.25], [-6.82, 1.97, 15.66], [-5.12, 0.98, 18.57], [-6.82, 0.0, 19.98], [-6.82, 1.97, 21.38], [-5.08, 0.97, 24.16], [-6.83, 0.01, 25.56], [-6.83, 1.97, 26.94], [-6.83, 3.93, 7.12], [-8.54, 2.94, 8.53], [-8.53, 4.92, 9.94], [-6.82, 3.94, 12.85], [-8.53, 2.96, 14.25], [-8.53, 4.93, 15.66], [-6.82, 3.94, 18.57], [-8.53, 2.96, 19.98], [-8.53, 4.93, 21.38], [-6.82, 3.95, 24.13], [-8.49, 2.96, 25.52], [-8.47, 4.92, 27.0], [-1.71, 0.98, 7.12], [-3.42, 5.9, 8.53], [-3.41, 1.97, 9.94], [-1.71, 0.98, 12.85], [-3.41, 0.0, 14.25], [-3.41, 1.97, 15.66], [-1.71, 0.98, 18.57], [-3.41, 0.0, 19.98], [-3.41, 1.97, 21.38], [-1.57, 0.95, 24.44], [-3.5, 0.03, 25.63], [-3.5, 1.95, 27.03], [-3.41, 3.93, 7.12], [-5.12, 2.94, 8.53], [-5.12, 4.92, 9.94], [-3.41, 3.94, 12.85], [-5.12, 2.96, 14.25], [-5.12, 4.93, 15.66], [-3.41, 3.94, 18.57], [-5.12, 2.96, 19.98], [-5.12, 4.93, 21.38], [-3.34, 3.95, 24.24], [-5.16, 2.96, 25.54], [-5.17, 4.92, 27.03], [-15.36, 0.98, 7.12], [-0.0, 5.9, 8.53], [-0.0, 1.97, 9.94], [-15.35, 0.98, 12.85], [0.0, 0.0, 14.25], [-0.0, 1.97, 15.66], [-15.35, 0.98, 18.57], [0.0, 0.0, 19.98], [-0.0, 1.97, 21.38], [-15.36, 0.96, 24.7], [-0.05, 5.83, 25.99], [-0.09, 2.0, 27.38], [-0.0, 3.93, 7.12], [-1.71, 2.94, 8.53], [-1.71, 4.92, 9.94], [-17.06, 3.94, 12.85], [-1.71, 2.96, 14.25], [-1.71, 4.93, 15.66], [-17.06, 3.94, 18.57], [-1.71, 2.96, 19.98], [-1.71, 4.93, 21.38], [-17.0, 3.95, 24.56], [-1.83, 2.95, 25.72], [-1.89, 4.91, 27.27], [-0.8, 2.59, 50.48], [-15.56, 3.69, 49.77], [-11.36, 3.71, 49.69], [-13.33, 2.38, 50.33], [-11.41, 5.63, 48.18], [-0.66, 1.17, 48.24], [-13.45, 1.17, 48.18], [-15.49, 5.63, 48.04], [-13.51, 2.65, 46.15], [-11.27, 4.08, 46.04], [-15.56, 4.11, 46.06], [-0.54, 2.62, 46.02], [-15.62, 5.61, 44.09], [-13.41, 1.15, 44.01], [-0.6, 1.16, 44.01], [-11.19, 5.62, 43.93], [-0.66, 2.65, 42.03], [-15.51, 4.1, 41.94], [-11.23, 4.12, 41.95], [-13.29, 2.66, 41.87], [-11.29, 5.61, 39.97], [-0.54, 1.15, 39.88], [-13.33, 1.16, 39.89], [-15.39, 5.62, 39.81], [-13.39, 2.65, 37.91], [-11.18, 4.1, 37.82], [-15.43, 4.12, 37.83], [-0.42, 2.66, 37.75], [-15.49, 5.61, 35.84], [-13.28, 1.15, 35.76], [-0.47, 1.16, 35.77], [-11.05, 5.62, 35.68], [-0.54, 2.64, 33.73], [-15.39, 4.07, 33.73], [-11.1, 4.13, 33.7], [-13.16, 2.66, 33.57], [-11.19, 5.61, 31.67], [-0.45, 1.06, 31.62], [-13.22, 1.08, 31.64], [-15.28, 5.6, 31.56], [-13.28, 2.62, 29.64], [-2.79, 3.99, 29.58], [-15.31, 4.05, 29.7], [-0.36, 2.75, 29.57], [-9.33, 2.59, 50.48], [-7.03, 3.69, 49.77], [-2.83, 3.71, 49.69], [-4.8, 2.38, 50.33], [-2.88, 5.63, 48.18], [-9.19, 1.17, 48.24], [-4.92, 1.17, 48.18], [-6.96, 5.63, 48.04], [-4.98, 2.65, 46.15], [-2.74, 4.08, 46.04], [-7.03, 4.11, 46.06], [-9.07, 2.62, 46.02], [-7.09, 5.61, 44.09], [-4.88, 1.15, 44.01], [-9.13, 1.16, 44.01], [-2.66, 5.62, 43.93], [-9.19, 2.65, 42.03], [-6.98, 4.1, 41.94], [-2.7, 4.12, 41.95], [-4.76, 2.66, 41.87], [-2.76, 5.61, 39.97], [-9.08, 1.15, 39.88], [-4.8, 1.16, 39.89], [-6.86, 5.62, 39.81], [-4.86, 2.65, 37.91], [-2.64, 4.1, 37.82], [-6.9, 4.12, 37.83], [-8.96, 2.66, 37.75], [-6.96, 5.61, 35.84], [-4.74, 1.15, 35.76], [-9.0, 1.16, 35.77], [-2.52, 5.62, 35.68], [-9.09, 2.66, 33.82], [-6.87, 4.1, 33.74], [-2.57, 4.14, 33.7], [-4.61, 2.71, 33.69], [-2.67, 5.6, 31.67], [-9.01, 1.23, 31.64], [-4.63, 1.25, 31.72], [-6.73, 5.78, 31.7], [-4.91, 2.45, 29.61], [-10.95, 4.02, 29.6], [-6.75, 3.87, 30.27], [-8.71, 2.68, 29.52]], "relaxed_positions_A": [[-11.94, 0.98, 7.12], [-13.65, 5.9, 8.53], [-13.65, 1.97, 9.94], [-11.94, 0.98, 12.85], [-13.65, 0.0, 14.25], [-13.65, 1.97, 15.66], [-11.94, 0.98, 18.57], [-13.65, 0.0, 19.98], [-13.65, 1.97, 21.38], [-12.03, 0.92, 24.35], [-13.59, 5.98, 25.92], [-13.53, 1.98, 27.29], [-13.65, 3.93, 7.12], [-15.36, 2.94, 8.53], [-15.36, 4.92, 9.94], [-13.65, 3.94, 12.85], [-15.35, 2.96, 14.25], [-15.35, 4.93, 15.66], [-13.65, 3.94, 18.57], [-15.35, 2.96, 19.98], [-15.35, 4.93, 21.38], [-13.7, 3.98, 24.5], [-15.22, 2.93, 25.95], [-15.3, 4.9, 27.48], [-8.53, 0.98, 7.12], [-10.24, 5.9, 8.53], [-10.24, 1.97, 9.94], [-8.53, 0.98, 12.85], [-10.24, 0.0, 14.25], [-10.24, 1.97, 15.66], [-8.53, 0.98, 18.57], [-10.24, 0.0, 19.98], [-10.24, 1.97, 21.38], [-8.57, 0.95, 24.14], [-10.18, -0.03, 25.6], [-10.16, 1.93, 27.01], [-10.24, 3.93, 7.12], [-11.95, 2.94, 8.53], [-11.94, 4.92, 9.94], [-10.24, 3.94, 12.85], [-11.94, 2.96, 14.25], [-11.94, 4.93, 15.66], [-10.24, 3.94, 18.57], [-11.94, 2.96, 19.98], [-11.94, 4.93, 21.38], [-10.32, 3.91, 24.21], [-11.92, 2.89, 25.71], [-11.78, 4.89, 27.25], [-5.12, 0.98, 7.12], [-6.83, 5.9, 8.53], [-6.83, 1.97, 9.94], [-5.12, 0.98, 12.85], [-6.82, 0.0, 14.25], [-6.82, 1.97, 15.66], [-5.12, 0.98, 18.57], [-6.82, 0.0, 19.98], [-6.82, 1.97, 21.38], [-5.09, 0.96, 24.17], [-6.85, -0.01, 25.54], [-6.85, 1.95, 26.94], [-6.83, 3.93, 7.12], [-8.54, 2.94, 8.53], [-8.53, 4.92, 9.94], [-6.82, 3.94, 12.85], [-8.53, 2.96, 14.25], [-8.53, 4.93, 15.66], [-6.82, 3.94, 18.57], [-8.53, 2.96, 19.98], [-8.53, 4.93, 21.38], [-6.83, 3.93, 24.13], [-8.55, 2.93, 25.51], [-8.5, 4.89, 26.98], [-1.71, 0.98, 7.12], [-3.42, 5.9, 8.53], [-3.41, 1.97, 9.94], [-1.71, 0.98, 12.85], [-3.41, 0.0, 14.25], [-3.41, 1.97, 15.66], [-1.71, 0.98, 18.57], [-3.41, 0.0, 19.98], [-3.41, 1.97, 21.38], [-1.6, 0.94, 24.48], [-3.52, 0.01, 25.64], [-3.53, 1.93, 27.05], [-3.41, 3.93, 7.12], [-5.12, 2.94, 8.53], [-5.12, 4.92, 9.94], [-3.41, 3.94, 12.85], [-5.12, 2.96, 14.25], [-5.12, 4.93, 15.66], [-3.41, 3.94, 18.57], [-5.12, 2.96, 19.98], [-5.12, 4.93, 21.38], [-3.35, 3.92, 24.26], [-5.19, 2.95, 25.55], [-5.2, 4.9, 27.03], [-15.36, 0.98, 7.12], [-0.0, 5.9, 8.53], [-0.0, 1.97, 9.94], [-15.35, 0.98, 12.85], [0.0, 0.0, 14.25], [0.0, 1.97, 15.66], [-15.35, 0.98, 18.57], [0.0, 0.0, 19.98], [0.0, 1.97, 21.38], [-15.43, 0.94, 24.66], [-0.04, 5.79, 25.98], [-0.08, 2.01, 27.43], [-0.0, 3.93, 7.12], [-1.71, 2.94, 8.53], [-1.71, 4.92, 9.94], [-17.06, 3.94, 12.85], [-1.71, 2.96, 14.25], [-1.71, 4.93, 15.66], [-17.06, 3.94, 18.57], [-1.71, 2.96, 19.98], [-1.71, 4.93, 21.38], [-17.02, 3.92, 24.6], [-1.84, 2.94, 25.76], [-1.91, 4.9, 27.29], [-0.76, 2.64, 50.53], [-15.53, 3.73, 49.82], [-11.33, 3.76, 49.74], [-13.3, 2.43, 50.38], [-11.37, 5.67, 48.23], [-0.62, 1.21, 48.29], [-13.41, 1.21, 48.22], [-15.46, 5.67, 48.09], [-13.47, 2.69, 46.2], [-11.24, 4.13, 46.09], [-15.53, 4.15, 46.1], [-0.5, 2.66, 46.07], [-15.59, 5.65, 44.14], [-13.37, 1.19, 44.05], [-0.57, 1.21, 44.06], [-11.15, 5.66, 43.98], [-0.63, 2.7, 42.08], [-15.47, 4.15, 41.99], [-11.2, 4.16, 42.0], [-13.25, 2.71, 41.92], [-11.26, 5.65, 40.01], [-0.51, 1.19, 39.93], [-13.3, 1.21, 39.94], [-15.35, 5.66, 39.85], [-13.36, 2.7, 37.95], [-11.14, 4.15, 37.87], [-15.4, 4.16, 37.88], [-0.39, 2.71, 37.79], [-15.46, 5.65, 35.89], [-13.24, 1.19, 35.81], [-0.44, 1.21, 35.82], [-11.02, 5.66, 35.73], [-0.52, 2.67, 33.77], [-15.37, 4.12, 33.75], [-11.07, 4.18, 33.75], [-13.13, 2.72, 33.69], [-11.16, 5.67, 31.74], [-0.41, 1.09, 31.63], [-13.19, 1.17, 31.75], [-15.23, 5.64, 31.6], [-13.24, 2.61, 29.76], [-2.77, 3.99, 29.64], [-15.21, 4.07, 29.72], [-0.31, 2.8, 29.58], [-9.3, 2.64, 50.53], [-7.0, 3.73, 49.82], [-2.8, 3.76, 49.74], [-4.77, 2.43, 50.38], [-2.84, 5.67, 48.23], [-9.15, 1.21, 48.29], [-4.88, 1.21, 48.22], [-6.93, 5.67, 48.09], [-4.94, 2.69, 46.2], [-2.71, 4.13, 46.09], [-7.0, 4.15, 46.1], [-9.03, 2.66, 46.07], [-7.06, 5.65, 44.14], [-4.84, 1.19, 44.05], [-9.1, 1.21, 44.06], [-2.62, 5.66, 43.98], [-9.16, 2.7, 42.08], [-6.94, 4.15, 41.99], [-2.67, 4.16, 42.0], [-4.72, 2.71, 41.92], [-2.73, 5.65, 40.01], [-9.04, 1.19, 39.93], [-4.77, 1.21, 39.94], [-6.82, 5.66, 39.85], [-4.83, 2.7, 37.95], [-2.61, 4.15, 37.87], [-6.87, 4.16, 37.88], [-8.92, 2.71, 37.79], [-6.93, 5.65, 35.89], [-4.71, 1.19, 35.81], [-8.97, 1.21, 35.82], [-2.49, 5.66, 35.73], [-9.06, 2.7, 33.86], [-6.85, 4.15, 33.77], [-2.54, 4.17, 33.75], [-4.58, 2.75, 33.73], [-2.64, 5.63, 31.72], [-8.99, 1.28, 31.66], [-4.62, 1.28, 31.76], [-6.71, 5.81, 31.73], [-4.89, 2.46, 29.66], [-11.01, 4.05, 29.66], [-6.76, 3.86, 30.32], [-8.74, 2.74, 29.52]], "largest_force_eV_per_A": 0.015}, "notes_on_the_results": {"warnings": ["In r²SCAN's narrower gaps the two crystals' bands overlap, so charge that passes between them may make the offsets too small."]}, "run_times": ["structure search with the learned potential PET-MAD and D3 (208 atoms): 246 s on 16 vCPUs (AMD EPYC).", "r²SCAN+rVV10 potentials and edges of a bulk crystal in our DFT code, 2 runs (3 to 4 atoms): 6 to 9 s each on 16 vCPUs (AMD EPYC, Intel Xeon).", "HSE06 band edges of a bulk crystal in our DFT code, 2 runs (3 to 4 atoms): 7 to 12 s each on 16 vCPUs (AMD EPYC, Intel Xeon).", "r²SCAN+rVV10 relaxation of a slab in our DFT code, 3 runs (88 to 208 atoms): 47 to 2,195 s each on 16 vCPUs (AMD EPYC, Intel Xeon).", "r²SCAN+rVV10 single point of a slab in our DFT code, 3 runs (88 to 208 atoms): 39 to 449 s each on 16 vCPUs (Intel Xeon)."]}